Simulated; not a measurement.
{"series": "Tensile strength of grain boundaries in Al3Sc (L12): symmetric tilt about [11-2]", "what_changes": "the tilt angle, which is 0° on (1-10)", "about": "These values are gathered from the members' own records, and the series may have further members that aren't given here. A pair of members is compared in the methods that have both. The methods disagree on it if two put it in opposite orders, each by more than any stated margin, and it's otherwise too close to tell if one is within that margin. Signs are counted likewise. A percentage is null where the mean size is within the margin. Agreement between methods doesn't show that they're right.", "quantities": [{"quantity": "the ideal tensile strength, in GPa", "methods_and_checks": ["Plane-wave PAW DFT in VASP 6.6.1 (our patched build, which its runs name), at 0 K, without vibrations or spin–orbit coupling. A periodic bicrystal is stretched along its boundaries' normal, with its width held at the bulk's and no shear strain, and its atoms are relaxed at each step. The strength is the highest normal stress on that path. r²SCAN, PBEsol and RPBE each have a path of their own, on their own lattice and with their own random shaking. The cell is too small for a crack or a dislocation to start locally, so this is an ideal strength, far above a real one. In our tests, other shaking and a finer k-mesh changed 15 strengths of six boundaries by a median 2%, but one by over 10% (Cu with Bi), and moved Cu's stresses before the peak by up to 9% of its strength, and Al's by about 5%. Merely rerunning an Ir boundary that rearranges changed its strength by up to 12%. Doubling the cell's narrow side lowered the strength of Mo's Σ5 (310) by 11%, and made the Σ3 (111) of Mo and W give way sooner too, but didn't change that of NiAl's Σ5 (310). A second code, our DFT code, with the unstretched cell's height and shear relaxed, gave seven r²SCAN strengths from 5% lower to 0.5% higher. Ideal strengths of grain boundaries have no lab check, as real ones fail from flaws at far lower stresses."], "members": [{"member": "102°, Σ5 (210)[001] symmetric tilt boundary", "r²SCAN": 12.9, "PBEsol": 12.9, "RPBE": 11.4}, {"member": "180°, Σ3 (111)[1-10] symmetric tilt boundary", "r²SCAN": 14.7, "PBEsol": 14.9, "RPBE": 12.4}], "agreement": {"margin": 0.7, "all methods": {"on_each_member's_sign": {"agree": 2, "disagree": 0}, "on_each_pair's_order": {"agree": 1, "disagree": 0}}, "PBEsol against r²SCAN": {"on_each_member's_sign": {"agree": 2, "disagree": 0}, "on_each_pair's_order": {"agree": 1, "disagree": 0}, "mean_difference": 0.1, "mean_absolute_difference_as_percent_of_the_mean_size": 0.7, "mean_absolute_difference_in_changes_between_members_as_percent_of_their_mean_size": 11.1}, "RPBE against r²SCAN": {"on_each_member's_sign": {"agree": 2, "disagree": 0}, "on_each_pair's_order": {"agree": 1, "disagree": 0}, "mean_difference": -1.9, "mean_absolute_difference_as_percent_of_the_mean_size": 13.8, "mean_absolute_difference_in_changes_between_members_as_percent_of_their_mean_size": 44.4}}}, {"quantity": "its change from that of the perfect crystal, or of the weaker grain where they differ, in per cent", "methods_and_checks": ["Plane-wave PAW DFT in VASP 6.6.1 (our patched build, which its runs name), at 0 K, without vibrations or spin–orbit coupling. A periodic bicrystal is stretched along its boundaries' normal, with its width held at the bulk's and no shear strain, and its atoms are relaxed at each step. The strength is the highest normal stress on that path. r²SCAN, PBEsol and RPBE each have a path of their own, on their own lattice and with their own random shaking. The cell is too small for a crack or a dislocation to start locally, so this is an ideal strength, far above a real one. In our tests, other shaking and a finer k-mesh changed 15 strengths of six boundaries by a median 2%, but one by over 10% (Cu with Bi), and moved Cu's stresses before the peak by up to 9% of its strength, and Al's by about 5%. Merely rerunning an Ir boundary that rearranges changed its strength by up to 12%. Doubling the cell's narrow side lowered the strength of Mo's Σ5 (310) by 11%, and made the Σ3 (111) of Mo and W give way sooner too, but didn't change that of NiAl's Σ5 (310). A second code, our DFT code, with the unstretched cell's height and shear relaxed, gave seven r²SCAN strengths from 5% lower to 0.5% higher. Ideal strengths of grain boundaries have no lab check, as real ones fail from flaws at far lower stresses."], "members": [{"member": "102°, Σ5 (210)[001] symmetric tilt boundary", "r²SCAN": -24.6, "PBEsol": -21.9, "RPBE": -21.3}, {"member": "180°, Σ3 (111)[1-10] symmetric tilt boundary", "r²SCAN": -10.2, "PBEsol": -8.8, "RPBE": -10.0}], "agreement": {"margin": 10.0, "all methods": {"on_each_member's_sign": {"agree": 1, "disagree": 0, "too_close_to_tell": 1}, "on_each_pair's_order": {"agree": 1, "disagree": 0}}, "PBEsol against r²SCAN": {"on_each_member's_sign": {"agree": 1, "disagree": 0, "too_close_to_tell": 1}, "on_each_pair's_order": {"agree": 1, "disagree": 0}, "mean_difference": 2.05, "mean_absolute_difference_as_percent_of_the_mean_size": 11.8, "mean_absolute_difference_in_changes_between_members_as_percent_of_their_mean_size": 9.0}, "RPBE against r²SCAN": {"on_each_member's_sign": {"agree": 1, "disagree": 0, "too_close_to_tell": 1}, "on_each_pair's_order": {"agree": 1, "disagree": 0}, "mean_difference": 1.75, "mean_absolute_difference_as_percent_of_the_mean_size": 10.1, "mean_absolute_difference_in_changes_between_members_as_percent_of_their_mean_size": 21.5}}}]}